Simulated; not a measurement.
{"formula": "Rh3PdZn4", "space_group": "I4/mmm", "property": "Bader charges", "method": {"name": "r²SCAN, with Bader's analysis of the density", "program": "our DFT code", "known_error": "In our tests on over 100 crystals, our DFT code's and VASP's mean charges of an element differed by 0.01 e in the median, and by about 0.3 e at most, in perchlorates, where our DFT code's match a calculation with all the electrons."}, "notes": ["A Bader charge is not an oxidation state: in a salt it's usually smaller, and in an alloy it also counts how the atoms share the space.", "Our own script averages the atoms' charges, and gives any maximum of the density on a bond between two like atoms of a non-metal or metalloid to those atoms.", "Electrons between the atoms, as in an electride, count as an atom's unless the density has a maximum there."], "values": {"mean_charges_e": {"Rh": -0.48, "Pd": -0.44, "Zn": 0.47}, "mean_basin_volumes_Å3": {"Rh": 16.3, "Pd": 16.1, "Zn": 10.6}}, "structure": {"cell": {"a": 4.237, "c": 11.954}, "sites": [["Rh", "2a", 0, 0, 0], ["Rh", "4e", 0, 0, 0.2496], ["Pd", "2b", 0, 0, 0.5], ["Zn", "8g", 0, 0.5, 0.1266]], "relaxed_in": "r²SCAN", "starting_structure": "a guess, made by putting other elements into another crystal's structure, and relaxing or resizing it with learned potentials"}, "ground_state": {"method": "r²SCAN", "program": "our DFT code", "energy_above_hull_meV_per_atom": 0, "magnetic_order": "none"}, "run_times": {"this_property": ["Our DFT code, r²SCAN single point with Bader charges (8 atoms, 864 k-points): 26 s on 4 vCPUs (AMD EPYC)."]}}